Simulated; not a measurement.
{"formula": "Cs2Be3S4", "space_group": "Ibam", "property": "Bader charges", "method": {"name": "r²SCAN, with Bader's analysis of the density", "program": "our DFT code", "known_error": "In our tests on over 100 crystals, our DFT code's and VASP's mean charges of an element differed by 0.01 e in the median, and by about 0.3 e at most, in perchlorates, where our DFT code's match a calculation with all the electrons."}, "notes": ["A Bader charge is not an oxidation state: in a salt it's usually smaller, and in an alloy it also counts how the atoms share the space.", "Our own script averages the atoms' charges, and gives any maximum of the density on a bond between two like atoms of a non-metal or metalloid to those atoms.", "The remaining notes are on the crystal's structure and ground state.", "The gap in r²SCAN is typically 20 to 30% too narrow, by our tests."], "values": {"mean_charges_e": {"Cs": 0.8, "Be": 1.68, "S": -1.66}, "mean_basin_volumes_Å3": {"Cs": 32.1, "Be": 2.1, "S": 31.3}}, "structure": {"cell": {"a": 5.35, "b": 10.548, "c": 13.86}, "sites": [["Cs", "8j", 0.2376, 0.3776, 0], ["Be", "4a", 0, 0, 0.25], ["Be", "8g", 0, 0.2645, 0.25], ["S", "16k", 0.2236, 0.1332, 0.1689]], "relaxed_in": "r²SCAN", "starting_structure": "a guess, made by putting other elements into another crystal's structure, and relaxing or resizing it with learned potentials"}, "ground_state": {"method": "r²SCAN", "program": "our DFT code", "energy_above_hull_meV_per_atom": 3, "magnetic_order": "none"}, "run_times": {"this_property": ["Our DFT code, r²SCAN single point with Bader charges (18 atoms, 135 k-points): 57 s on 4 vCPUs (Intel Xeon)."]}}